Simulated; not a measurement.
{"subject": "Diffusion of O along the Σ13 (510)[001] symmetric tilt boundary of W (bcc)", "series": ["Solutes and the host's own atoms diffusing along the Σ13 (510)[001] symmetric tilt boundary of W (bcc), in which the moving element changes", "Diffusion of O along grain boundaries of W (bcc), in which the boundary changes", "Diffusion of O along the Σ13 (510)[001] symmetric tilt boundary of metals, in which the host changes"], "method": "Plane-wave PAW r²SCAN, at a cutoff of 540 eV, with no spin–orbit coupling, zero-point energy, tunnelling or entropy. The periodic cell has 126 sites and one defect, 9.4 Å from its images. Its size is fixed, as are the atoms at its second boundary, 13.3 Å away. The perfect crystal's cell has 128 sites, and meshes that are about as dense. A learned potential proposed the defect's forms and the hops between them, some of several atoms at once, within about 4.5 Å of the boundary. An optimiser of ours then relaxed on r²SCAN's forces the forms that might be lowest, and the forms and saddles of the lowest routes, aiming at 0.03 eV/Å, on 6 k-points and with a Gaussian smearing of 0.25 eV. Those runs had no spin. Hops in which atoms pass from site to site in a ring round the cell were left out. Each relaxed hop was traced from end to end, in steps that move no atom by more than about 1 Å, so a short one may have no points but its ends and its top. No frequencies were calculated. Each energy is a single point on 30 k-points, with a search for lower electronic states, extrapolated from a smearing of 0.15 eV. There the program solves a few k-points and interpolates to the rest, and the search's trials take a coarser mesh. The other methods are such single points on r²SCAN's deciding structures, on 30 k-points, scaled to their own volume of W: PBEsol (510 eV, lengths × 0.9952) and RPBE (510 eV, lengths × 1.0091). Lengths, charges and moments are r²SCAN's. A route is a chain of hops that carries O on without end, at least partly along the named direction, and its migration barrier is its highest point over that defect's lowest form. Each activation energy counts from the lowest state in its own cell, so where the boundary binds the mover it can have a higher one than the crystal and still carry more. An activation energy adds the cost of forming that defect from the lowest state of O in the same cell, with the host's atoms taken from or given to the perfect crystal. O was made to travel only as an interstitial.", "known_errors": "In random cases without a gap, a second search, twice as hard and on another potential, changed the easiest direction's value by 0.03 eV on average (2% of the mean value), and by over 0.1 eV in 4 of 32, and the other direction's by 0.02 eV on average (1% of the mean value), and by over 0.1 eV in 3 of 32. In tests, mostly of metals' grain boundaries, a new search in a cell of about twice the area changed the easiest direction's value by 0.15 eV on average (8% of the mean value), and by over 0.1 eV in 7 of 12, and the other direction's by 0.13 eV on average (6% of the mean value), and by over 0.1 eV in 3 of 11. One ordered boundary or interface at 0 K isn't a real one, which is more disordered and has many routes.", "lab_check": "This sort missed its lab check, of activation energies in metals. Differences between guests in one metal were off by 0.41 eV, or 148% of their measured size. Differences between metals' self-diffusion were off by 0.50 eV, or 54% of their measured size. Most guests' measurements are of the triple product, which includes segregation, and were compared with the route's top over the guest in the perfect crystal. The median of three of our higher-energy boundaries stood for a polycrystal. Each was taken in its easiest direction, though a real polycrystal needs the harder ones too.", "clean_boundary": {"method": "r²SCAN", "crystal": "bcc", "sigma": 13, "disorientation_deg": 22.62, "energy_J_m2": 2.472, "excess_volume_A": 0.27, "work_of_separation_J_m2": 5.96, "roomiest_hole_radius_A": 2.35, "roomiest_hole_radius_in_the_bulk_A": 1.77, "repeat_in_coincidence_cells": 1, "found_by": "A search of 2,259 trials on interatomic potentials, ranked by the learned PET-MAD, varied the grains' slide, the boundary's number of atoms and its repeat, at the crystal's composition. r²SCAN relaxed the lowest candidates, and this is the lowest of those that ended soundly, or the simplest that ties with it."}, "in_the_perfect_crystal": [{"defect": "O on a site", "searched": {"PET-MAD": {"starts": 5, "forms": 1}, "r²SCAN": {"forms": 1}}, "forms": [{"form": "A", "O": {"neighbours_A": {"W": [2.05, 2.21, 2.21, 2.21, 2.21]}, "next_atom_beyond_those_A": 3.44, "Voronoi_volume_A3": 13.7, "from_the_nearest_W_site_A": 1.29, "Bader_charge_e": -1.23}, "over_the_lowest_form_eV": {"r²SCAN": 0.0}}], "lowest_form_over_the_lowest_state_of_O_here_eV": {"r²SCAN": 0.28, "PBEsol": 0.25, "RPBE": 0.18}}, {"defect": "O as an interstitial", "searched": {"PET-MAD": {"starts": 22, "forms": 2, "paths": 61}, "r²SCAN": {"forms": 1, "paths": 6, "further_tops_looked_at": 6}}, "forms": [{"form": "A", "O": {"neighbours_A": {"W": [1.95, 1.95, 1.95, 1.96]}, "next_atom_beyond_those_A": 2.91, "Voronoi_volume_A3": 10.2, "Bader_charge_e": -1.31}, "over_the_lowest_form_eV": {"r²SCAN": 0.0}}], "lowest_form_over_the_lowest_state_of_O_here_eV": {"r²SCAN": 0.0, "PBEsol": 0.0, "RPBE": 0.0}, "main_hops": [{"hop": 1, "between_forms": ["A", "A"], "atoms_that_move_A": [["O", 1.12]], "O_at_the_top": {"neighbours_A": {"W": [1.92, 1.92, 2.01, 2.27, 2.28]}, "next_atom_beyond_those_A": 2.69, "Voronoi_volume_A3": 10.0, "Bader_charge_e": -1.32}, "top_over_its_two_ends_eV": {"r²SCAN": [0.17, 0.17]}, "top_over_the_lowest_form_eV": {"r²SCAN": 0.17}}], "lowest_route_in_any_direction": {"hops_in_a_repeat": 3, "repeat_A": 2.74, "highest_hop": 1, "migration_barrier_eV": {"r²SCAN": 0.17, "PBEsol": 0.2, "RPBE": 0.21}}}], "at_the_boundary": [{"defect": "O on a site", "searched": {"PET-MAD": {"starts": 24, "forms": 10}, "r²SCAN": {"forms": 4}}, "forms": [{"form": "A", "O": {"height_A": 0.8, "neighbours_A": {"W": [2.05, 2.11, 2.11, 2.13]}, "next_atom_beyond_those_A": 3.44, "Voronoi_volume_A3": 14.9, "from_the_nearest_W_site_A": 1.41, "Bader_charge_e": -1.25}, "over_the_lowest_form_eV": {"r²SCAN": 0.0}}], "lowest_form_over_the_lowest_state_of_O_here_eV": {"r²SCAN": 0.38, "PBEsol": 0.35, "RPBE": 0.32}}, {"defect": "O as an interstitial", "searched": {"PET-MAD": {"starts": 101, "forms": 27, "paths": 315}, "r²SCAN": {"forms": 9, "paths": 11, "further_tops_looked_at": 14}}, "forms": [{"form": "A", "O": {"height_A": 0.91, "neighbours_A": {"W": [1.98, 1.99, 2.1, 2.1]}, "next_atom_beyond_those_A": 2.77, "Voronoi_volume_A3": 13.2, "Bader_charge_e": -1.27}, "over_the_lowest_form_eV": {"r²SCAN": 0.0}}, {"form": "B", "O": {"height_A": 0.72, "neighbours_A": {"W": [1.99, 2.07, 2.07, 2.08]}, "next_atom_beyond_those_A": 3.13, "Voronoi_volume_A3": 13.0, "Bader_charge_e": -1.28}, "over_the_lowest_form_eV": {"r²SCAN": 0.09}}, {"form": "C", "O": {"height_A": 0.0, "neighbours_A": {"W": [2.02, 2.02, 2.24, 2.24]}, "next_atom_beyond_those_A": 2.95, "Voronoi_volume_A3": 12.3, "Bader_charge_e": -1.26}, "over_the_lowest_form_eV": {"r²SCAN": 0.63}}, {"form": "D", "O": {"height_A": 1.63, "neighbours_A": {"W": [2.09, 2.11, 2.13, 2.14, 2.27, 2.28]}, "next_atom_beyond_those_A": 3.33, "Voronoi_volume_A3": 10.4, "Bader_charge_e": -1.31}, "over_the_lowest_form_eV": {"r²SCAN": 2.14}}, {"form": "E", "O": {"height_A": 3.05, "neighbours_A": {"W": [2.0, 2.02, 2.18, 2.2, 2.31, 2.34]}, "next_atom_beyond_those_A": 3.38, "Voronoi_volume_A3": 10.4, "Bader_charge_e": -1.32}, "over_the_lowest_form_eV": {"r²SCAN": 2.47}}, {"form": "F", "O": {"height_A": 2.24, "neighbours_A": {"W": [2.07, 2.07, 2.1, 2.26, 2.31]}, "next_atom_beyond_those_A": 2.85, "Voronoi_volume_A3": 11.9, "Bader_charge_e": -1.27}, "host_atoms_well_off_their_sites": 1, "over_the_lowest_form_eV": {"r²SCAN": 2.58}}, {"form": "G", "O": {"height_A": 4.73, "neighbours_A": {"W": [1.93, 1.95, 2.08, 2.12, 2.38, 2.47]}, "next_atom_beyond_those_A": 3.31, "Voronoi_volume_A3": 9.8, "Bader_charge_e": -1.33}, "over_the_lowest_form_eV": {"r²SCAN": 3.37}}], "lowest_form_over_the_lowest_state_of_O_here_eV": {"r²SCAN": 0.0, "PBEsol": 0.0, "RPBE": 0.0}, "main_hops": [{"hop": 1, "between_forms": ["A", "C"], "atoms_that_move_A": [["O", 1.86]], "O_at_the_top": {"height_A": 0.0, "neighbours_A": {"W": [1.99, 2.32, 2.32, 2.35, 2.36, 2.57]}, "next_atom_beyond_those_A": 2.96, "Voronoi_volume_A3": 12.1, "Bader_charge_e": -1.25}, "top_over_its_two_ends_eV": {"r²SCAN": [0.86, 0.23]}, "top_over_the_lowest_form_eV": {"r²SCAN": 0.86}}, {"hop": 2, "between_forms": ["D", "E"], "atoms_that_move_A": [["O", 1.79]], "O_at_the_top": {"height_A": 2.7, "neighbours_A": {"W": [1.98, 1.98, 2.06, 2.17, 2.49]}, "next_atom_beyond_those_A": 2.97, "Voronoi_volume_A3": 10.9, "Bader_charge_e": -1.27}, "top_over_its_two_ends_eV": {"r²SCAN": [0.76, 0.42]}, "top_over_the_lowest_form_eV": {"r²SCAN": 2.89}}, {"hop": 3, "between_forms": ["E", "B"], "atoms_that_move_A": [["O", 3.31]], "O_at_the_top": {"height_A": 3.21, "neighbours_A": {"W": [1.95, 1.95, 1.97, 2.12]}, "next_atom_beyond_those_A": 2.52, "Voronoi_volume_A3": 10.3, "Bader_charge_e": -1.31}, "top_over_its_two_ends_eV": {"r²SCAN": [0.75, 3.13]}, "top_over_the_lowest_form_eV": {"r²SCAN": 3.22}}, {"hop": 4, "between_forms": ["G", "F"], "atoms_that_move_A": [["O", 2.67], ["W", 1.38]], "O_at_the_top": {"height_A": 4.14, "neighbours_A": {"W": [1.93, 1.93, 2.04, 2.06]}, "next_atom_beyond_those_A": 2.51, "Voronoi_volume_A3": 9.9, "Bader_charge_e": -1.33}, "top_over_its_two_ends_eV": {"r²SCAN": [0.1, 0.89]}, "top_over_the_lowest_form_eV": {"r²SCAN": 3.48}}, {"hop": 5, "between_forms": ["D", "G"], "atoms_that_move_A": [["O", 3.2]], "O_at_the_top": {"height_A": 2.98, "neighbours_A": {"W": [1.9, 1.9, 2.19, 2.24, 2.38, 2.41]}, "next_atom_beyond_those_A": 3.4, "Voronoi_volume_A3": 10.1, "Bader_charge_e": -1.32}, "top_over_its_two_ends_eV": {"r²SCAN": [1.36, 0.12]}, "top_over_the_lowest_form_eV": {"r²SCAN": 3.5}}], "lowest_route_along_[001]": {"hops_in_a_repeat": 2, "repeat_A": {"[001]": 3.17, "[1-50]": 0.0}, "highest_hop": 1, "migration_barrier_eV": {"r²SCAN": 0.86, "PBEsol": 0.74, "RPBE": 0.78}}, "lowest_route_along_[1-50]": {"hops_in_a_repeat": 8, "repeat_A": {"[001]": 4.75, "[1-50]": 8.08}, "highest_hop": 5, "migration_barrier_eV": {"r²SCAN": 3.5, "PBEsol": 3.3, "RPBE": 3.25}}}], "result": {"in the perfect crystal": {"carried_in_r²SCAN_by": "O as an interstitial", "activation_energy_eV": {"r²SCAN": 0.17, "PBEsol": 0.2, "RPBE": 0.21}}, "along [001]": {"carried_in_r²SCAN_by": "O as an interstitial", "activation_energy_eV": {"r²SCAN": 0.86, "PBEsol": 0.74, "RPBE": 0.78}}, "along [1-50]": {"carried_in_r²SCAN_by": "O as an interstitial", "activation_energy_eV": {"r²SCAN": 3.5, "PBEsol": 3.3, "RPBE": 3.25}}, "segregation_energy_eV_negative_if_bound": {"r²SCAN": -3.44, "PBEsol": -3.21, "RPBE": -3.15}, "easiest_top_over_the_lowest_state_in_the_perfect_crystal_eV": {"r²SCAN": -2.58, "PBEsol": -2.47, "RPBE": -2.37}, "easiest_direction_less_the_perfect_crystal_eV": {"r²SCAN": 0.69, "PBEsol": 0.54, "RPBE": 0.58}, "agreement": "The methods agree on the sign. In r²SCAN, PBEsol and RPBE the activation energy is higher along the boundary. They span 0.15 eV, or 22% of the largest.", "with_the_segregation_energy_counted": {"about": "That difference plus the segregation energy is the change in the activation energy of the flux of O, while it's dilute and in equilibrium with the perfect crystal. A strongly bound one soon fills its sites, and then gains less.", "easiest_direction_less_the_perfect_crystal_eV": {"r²SCAN": -2.75, "PBEsol": -2.68, "RPBE": -2.57}, "agreement": "The methods agree on the sign. In r²SCAN, PBEsol and RPBE that flux has a lower activation energy along the boundary. They span 0.18 eV, or 7% of the largest."}, "log10_rates": {"about": "The common logarithm of (kT/h) exp(−E/kT), per second, with that activation energy as E. The prefactor is assumed, and entropies and correlation are left out, so it may be off by a few powers of ten.", "at_100_C": {"easiest direction": {"r²SCAN": 1.3, "PBEsol": 2.9, "RPBE": 2.4, "spread": 1.6}, "perfect crystal": {"r²SCAN": 10.6, "PBEsol": 10.2, "RPBE": 10.1, "spread": 0.5}}, "at_400_C": {"easiest direction": {"r²SCAN": 6.7, "PBEsol": 7.6, "RPBE": 7.3, "spread": 0.9}, "perfect crystal": {"r²SCAN": 11.9, "PBEsol": 11.6, "RPBE": 11.6, "spread": 0.3}}}}, "structures": {"of": "O as an interstitial, at the boundary, relaxed in r²SCAN", "cell_A": [[4.7535, 8.0794, 0.0], [-4.7535, 8.0794, 0.0], [0.0, 0.0, 26.6364]], "boundary_at_z_A": 13.32, "symbols": "W W W W W W W W W W W W W W W W W W W W W W W W W W W W W W W W W W W W W W W W W W W W W W W W W W W W W W W W W W W W W W W W W W W W W W W W W W W W W W W W W W W W W W W W W W W W W W W W W W W W W W W W W W W W W W W W W W W W W W W W W W W W W W O", "lowest_form_A": [[2.38, 2.79, 0.0], [-0.79, 6.0, 0.0], [0.79, 7.83, 1.28], [0.79, 4.61, 1.63], [0.79, 4.61, 25.01], [0.79, 7.83, 25.35], [0.79, 10.87, 0.0], [-2.38, 14.08, 0.0], [-0.79, 15.91, 1.28], [-0.79, 12.69, 1.63], [-0.79, 12.69, 25.01], [-0.79, 15.91, 25.35], [3.96, 10.87, 0.0], [0.79, 14.08, 0.0], [2.38, 15.91, 1.28], [2.38, 12.69, 1.63], [2.38, 12.69, 25.01], [2.38, 15.91, 25.35], [0.79, 1.62, 2.24], [-0.79, 6.5, 3.0], [2.38, 3.41, 3.5], [2.38, 0.32, 4.2], [0.79, 5.26, 4.78], [0.79, 2.17, 5.38], [-0.79, 7.12, 6.03], [-0.79, 4.01, 6.64], [2.38, 0.91, 7.26], [0.79, 5.87, 7.9], [0.79, 2.77, 8.5], [-0.79, 7.72, 9.08], [-0.79, 4.62, 9.76], [2.39, 1.53, 10.31], [0.79, 6.42, 11.02], [0.8, 3.41, 11.63], [0.8, 0.21, 12.04], [-0.79, 5.16, 12.93], [2.37, 2.09, 13.31], [0.8, 0.27, 14.62], [0.78, 3.51, 14.93], [0.78, 6.49, 15.62], [2.36, 1.63, 16.36], [-0.79, 4.66, 16.9], [-0.79, 7.77, 17.56], [0.79, 2.84, 18.14], [0.8, 5.92, 18.74], [2.38, 0.96, 19.38], [-0.79, 4.06, 20.0], [-0.79, 7.16, 20.61], [0.79, 2.2, 21.25], [0.79, 5.29, 21.86], [2.38, 0.35, 22.43], [2.38, 3.43, 23.14], [-0.79, 6.52, 23.64], [0.79, 1.63, 24.4], [-0.79, 9.7, 2.24], [-2.38, 14.58, 3.0], [0.79, 11.49, 3.5], [0.79, 8.4, 4.2], [-0.79, 13.34, 4.78], [-0.79, 10.25, 5.38], [-2.38, 15.21, 6.03], [-2.38, 12.1, 6.64], [0.79, 8.99, 7.26], [-0.79, 13.95, 7.9], [-0.79, 10.86, 8.51], [-2.38, 15.8, 9.09], [-2.37, 12.71, 9.78], [0.78, 9.61, 10.31], [-0.79, 14.52, 11.04], [-0.79, 11.55, 11.68], [-0.8, 8.33, 12.02], [-2.36, 13.38, 13.32], [0.8, 10.17, 13.31], [-0.79, 8.6, 14.68], [-0.79, 11.62, 14.94], [-0.79, 14.57, 15.59], [0.82, 9.71, 16.36], [-2.38, 12.77, 16.84], [-2.37, 15.85, 17.55], [-0.79, 10.92, 18.14], [-0.79, 14.0, 18.73], [0.8, 9.04, 19.38], [-2.38, 12.14, 20.0], [-2.38, 15.24, 20.61], [-0.79, 10.28, 21.25], [-0.79, 13.37, 21.85], [0.79, 8.43, 22.43], [0.79, 11.51, 23.14], [-2.38, 14.59, 23.64], [-0.79, 9.71, 24.4], [2.38, 9.7, 2.24], [0.79, 14.58, 3.0], [3.96, 11.49, 3.5], [3.96, 8.4, 4.2], [2.38, 13.34, 4.78], [2.38, 10.25, 5.38], [0.79, 15.21, 6.03], [0.79, 12.1, 6.64], [3.96, 8.99, 7.26], [2.38, 13.95, 7.9], [2.37, 10.85, 8.5], [0.79, 15.8, 9.09], [0.78, 12.71, 9.78], [3.96, 9.61, 10.3], [2.38, 14.5, 11.02], [2.36, 11.49, 11.63], [2.36, 8.29, 12.04], [0.77, 13.38, 13.33], [3.96, 10.13, 13.3], [2.37, 8.35, 14.61], [2.39, 11.59, 14.93], [2.4, 14.57, 15.62], [3.96, 9.68, 16.33], [0.8, 12.77, 16.84], [0.79, 15.85, 17.55], [2.38, 10.92, 18.14], [2.38, 14.0, 18.74], [3.96, 9.04, 19.38], [0.79, 12.14, 20.0], [0.79, 15.24, 20.61], [2.38, 10.28, 21.25], [2.38, 13.37, 21.86], [3.96, 8.43, 22.43], [3.96, 11.51, 23.14], [0.79, 14.59, 23.64], [2.38, 9.71, 24.4], [-0.79, 6.66, 14.23]], "top_of_the_easiest_route_A": [[2.38, 2.79, 0.0], [-0.79, 6.0, 0.0], [0.79, 7.83, 1.28], [0.79, 4.61, 1.63], [0.79, 4.61, 25.01], [0.79, 7.83, 25.35], [0.79, 10.87, 0.0], [-2.38, 14.08, 0.0], [-0.79, 15.91, 1.28], [-0.79, 12.69, 1.63], [-0.79, 12.69, 25.01], [-0.79, 15.91, 25.35], [3.96, 10.87, 0.0], [0.79, 14.08, 0.0], [2.38, 15.91, 1.28], [2.38, 12.69, 1.63], [2.38, 12.69, 25.01], [2.38, 15.91, 25.35], [0.79, 1.62, 2.25], [-0.79, 6.51, 3.0], [2.38, 3.42, 3.5], [2.38, 0.33, 4.21], [0.79, 5.27, 4.79], [0.79, 2.18, 5.39], [-0.79, 7.14, 6.04], [-0.79, 4.04, 6.65], [2.38, 0.94, 7.26], [0.79, 5.9, 7.91], [0.79, 2.81, 8.51], [-0.79, 7.74, 9.11], [-0.79, 4.66, 9.8], [2.38, 1.58, 10.31], [0.8, 6.44, 11.06], [0.79, 3.46, 11.68], [0.8, 0.24, 12.03], [-0.97, 5.22, 13.32], [2.38, 2.07, 13.32], [0.8, 0.24, 14.6], [0.8, 3.46, 14.96], [0.8, 6.44, 15.57], [2.38, 1.57, 16.33], [-0.79, 4.66, 16.83], [-0.78, 7.74, 17.53], [0.79, 2.81, 18.13], [0.8, 5.9, 18.72], [2.38, 0.93, 19.37], [-0.79, 4.04, 19.98], [-0.79, 7.14, 20.6], [0.79, 2.18, 21.24], [0.79, 5.27, 21.84], [2.38, 0.33, 22.43], [2.38, 3.42, 23.13], [-0.79, 6.51, 23.64], [0.79, 1.62, 24.39], [-0.79, 9.7, 2.25], [-2.38, 14.59, 3.0], [0.79, 11.5, 3.5], [0.79, 8.41, 4.21], [-0.79, 13.35, 4.79], [-0.79, 10.26, 5.39], [-2.38, 15.22, 6.04], [-2.38, 12.12, 6.65], [0.79, 9.02, 7.27], [-0.79, 13.97, 7.91], [-0.79, 10.88, 8.51], [-2.38, 15.82, 9.1], [-2.38, 12.74, 9.8], [0.79, 9.65, 10.31], [-0.8, 14.55, 11.05], [-0.8, 11.56, 11.69], [-0.78, 8.37, 12.03], [-2.33, 13.34, 13.32], [0.8, 10.19, 13.32], [-0.78, 8.36, 14.61], [-0.8, 11.56, 14.94], [-0.79, 14.54, 15.58], [0.79, 9.65, 16.33], [-2.38, 12.74, 16.83], [-2.38, 15.82, 17.54], [-0.79, 10.88, 18.12], [-0.79, 13.97, 18.73], [0.79, 9.01, 19.37], [-2.38, 12.12, 19.98], [-2.38, 15.22, 20.6], [-0.79, 10.26, 21.24], [-0.79, 13.35, 21.85], [0.79, 8.41, 22.43], [0.79, 11.5, 23.13], [-2.38, 14.59, 23.64], [-0.79, 9.7, 24.39], [2.38, 9.7, 2.24], [0.79, 14.59, 3.0], [3.96, 11.5, 3.5], [3.96, 8.41, 4.21], [2.38, 13.35, 4.79], [2.37, 10.26, 5.39], [0.79, 15.22, 6.04], [0.79, 12.12, 6.65], [3.96, 9.01, 7.27], [2.38, 13.98, 7.9], [2.37, 10.89, 8.51], [0.79, 15.83, 9.09], [0.78, 12.74, 9.8], [3.96, 9.65, 10.31], [2.37, 14.54, 11.03], [2.36, 11.54, 11.66], [2.42, 8.38, 12.02], [0.78, 13.44, 13.32], [3.97, 10.17, 13.32], [2.43, 8.38, 14.62], [2.36, 11.54, 14.97], [2.37, 14.54, 15.61], [3.97, 9.65, 16.33], [0.79, 12.74, 16.84], [0.79, 15.83, 17.54], [2.38, 10.88, 18.13], [2.38, 13.97, 18.73], [3.96, 9.01, 19.37], [0.79, 12.12, 19.99], [0.79, 15.22, 20.6], [2.38, 10.26, 21.25], [2.38, 13.35, 21.85], [3.96, 8.41, 22.43], [3.96, 11.5, 23.13], [0.79, 14.58, 23.64], [2.38, 9.7, 24.39], [0.33, 6.74, 13.32]]}, "run_times": ["search for forms and paths on the learned potential PET-MAD, 27 runs (126 to 129 atoms): 2 to 1,031 s each on 8 vCPUs (AMD EPYC, AMD EPYC 9755, Intel Xeon).", "search for forms and paths on the learned potential PET-MAD, 2 runs (126 to 127 atoms): 20 to 2,523 s each on 16 vCPUs (AMD EPYC, AMD EPYC 9755).", "force constants on the learned potential PET-MAD, from which DFT's optimiser starts, 17 runs (126 to 127 atoms): 28 to 153 s each on 8 vCPUs (AMD EPYC, AMD EPYC 9755, Intel Xeon).", "r²SCAN relaxations of forms, paths and saddles in the DFT code, 21 runs (126 to 127 atoms): 9 to 239 s each on one H100.", "r²SCAN single point, with a search for lower electronic states, in the DFT code, 17 runs (126 to 129 atoms): 40 to 70 s each on one H100.", "PBEsol stresses of the perfect crystal, for its lattice, in the DFT code (1 atoms): 4 s on 16 vCPUs (AMD EPYC).", "PBEsol single point, with a search for lower electronic states, in the DFT code, 9 runs (126 to 129 atoms): 16 to 34 s each on one H100.", "RPBE stresses of the perfect crystal, for its lattice, in the DFT code (1 atoms): 5 s on 16 vCPUs (AMD EPYC).", "RPBE single point, with a search for lower electronic states, in the DFT code, 9 runs (126 to 129 atoms): 16 to 40 s each on one H100.", "r²SCAN relaxations of forms, paths and saddles in the DFT code, 14 runs (128 to 129 atoms): 127 to 3,894 s each on 8 vCPUs (AMD EPYC, AMD EPYC 9755, Intel Xeon).", "r²SCAN single point, with a search for lower electronic states, in the DFT code (128 atoms): 533 s on 16 vCPUs (AMD EPYC).", "PBEsol single point, with a search for lower electronic states, in the DFT code (128 atoms): 125 s on 16 vCPUs (AMD EPYC).", "RPBE single point, with a search for lower electronic states, in the DFT code (128 atoms): 130 s on 16 vCPUs (AMD EPYC)."]}